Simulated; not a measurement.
{"material": "P-43m Cu₃TaS₄(110) on Fd-3m La₂Zr₂O₇(110)", "family": "junctions of semiconductors and insulators", "design": {"substrate": "La2Zr2O7", "film": "Cu3TaS4", "fit": 1}, "method": "One abrupt interface between two stoichiometric slabs in vacuum, at 0 K, with the film strained to the substrate. Indices are on the axes of each space group's standard setting. Each crystal was relaxed beforehand in r²SCAN+rVV10 in VASP. The learned potential PET-MAD ranked its faces and endings, and with D3 chose the arrangement, and but for magnetic metals and some other magnets set the film's thinning and inner displacements and each slab's far face, which DFT holds as they are. r²SCAN+rVV10 in our DFT code (PAW, 480 eV, dipole correction) relaxed up to 6 Å on each side of the interface, and the same atoms of each slab alone, for up to three pairs of endings. The values are those of the pair with the highest work of separation less the cost of its two cuts, which is the potential's less what the bare slabs gain in DFT. That pair's bare film is then compared, by its shape, with a table, made once beforehand, of the substrates that this library's calculations relaxed for the same cut of its face. Here the most like of them lies clearly above the lowest in a cell that tiles this one, of those with no more paired anions. So the film is also started from that lowest slab, strained to fit, and relaxed and run in the same way as the search's. It ends 0.15 J/m² lower, so the work of separation, the film's bare levels and the dipole are that film's. The field that carries the film's band edges to the interface in the joined cell is still fitted with the search's own film. Band edges are those of the unstrained bulk crystals in HSE06, plus any spin–orbit shift, lined up by the atoms' potentials in each slab's middle, and followed to the interface along any field there. The spin–orbit shifts of La₂Zr₂O₇ and Cu₃TaS₄ are from r²SCAN in VASP.", "check_against_measurements": {"summary": "The valence offsets were compared with published measurements on 103 pairs, whatever face was measured, and the conduction offsets on 40, many of them derived from measured gaps. They were 0.91 and 0.93 eV off (root mean square). Half of the valence offsets were within 0.38 eV, but 19 missed by over 1 eV, and the worst by 3.9 eV. Sorted afterwards, those with a face that is said to be made neutral by a partly filled plane, or with a warning of a field, did no better than predicting no change, and those with a gap of over 6 eV were about 1.2 eV off. The work and the dipole are unchecked. About a fifth of the library was added after this comparison: most of its magnets, ordered alloys and semimetals, every crystal of over 24 atoms, and those with Pr, Nd or a noble gas.", "properties": {"valence offset": {"bar": "missed, with a mean error in a change of 0.92 eV, against a bar of 0.35 and 1.76 for predicting no change", "least_change_taken_as_resolved": "0.95 eV"}, "conduction offset": {"bar": "missed, with a mean error in a change of 0.70 eV, against a bar of 0.35 and 1.42 for predicting no change", "least_change_taken_as_resolved": "0.95 eV"}}}, "known_limit": "Our DFT code often warns that a k-mesh, which is shifted off Γ, lacks the crystal's symmetry. For 107 bulk crystals with that warning, the HSE06 gaps were within 0.1 eV of VASP's. Its effect on the slabs is untested.", "warnings": ["Nothing tests how far the two crystals would react in time, or whether this interface could be grown. Other faces, endings or oxygen contents can give very different values."], "caution": "Some of these results are doubtful; see the notes after them.", "substrate": {"formula": "La2Zr2O7", "space_group": "Fd-3m", "lattice_lengths_A": [10.784, 10.784, 10.784], "face": "(110)", "cells_in_the_ending": 1, "outer_planes_before_relaxing": "O₂, LaZr at 0.3 Å, O₂ at 0.7 Å, La₂Zr₂O₆ at 2.2 Å (the cut goes through a plane of O₄, and leaves it partly filled, with O₂)", "on_the_relaxed_bare_face": "each element's outermost atom lies at a depth of 0.0 Å for O, 0.2 Å for La and 0.3 Å for Zr", "hse06_gap_eV": 5.55, "r2scan_rvv10_gap_without_spin_orbit_coupling_eV": 4.49, "spin_orbit_coupling_included": true, "bare_ionisation_energy_eV": 6.64, "bare_electron_affinity_eV": 1.1}, "film": {"formula": "Cu3TaS4", "space_group": "P-43m", "lattice_lengths_A": [5.448, 5.448, 5.448], "face": "(110)", "cells_in_the_ending": 1, "outer_planes_before_relaxing": "CuS, CuTaS₂ at 1.9 Å (the cut goes through a plane of Cu₂S₂, and leaves it partly filled, with CuS)", "on_the_relaxed_bare_face": "each element's outermost atom lies at a depth of 0.0 Å for S, 1.8 Å for Ta and 1.8 Å for Cu", "note": "The lattice lengths are the unstrained crystal's, and the bare levels the strained film's.", "hse06_gap_eV": 2.85, "r2scan_rvv10_gap_without_spin_orbit_coupling_eV": 2.06, "spin_orbit_coupling_included": true, "bare_ionisation_energy_eV": 7.86, "bare_electron_affinity_eV": 5.01}, "fit": "2 cells of Cu₃TaS₄(110) on 1 of La₂Zr₂O₇(110), with [1-10] along [1-10], in 82.2 Å² and 190 atoms; the film is strained by −1.0% and −1.0% in the plane and +0.9% along its normal", "values": {"valence_offset_eV": 2.13, "conduction_offset_eV": -0.57, "work_of_separation_J_per_m2": 0.59, "shortest_distance_across_A": 1.91, "interface_dipole_eV": 3.35, "alignment": "straddling (type I), with the lower conduction edge in Cu₃TaS₄ and the higher valence edge in Cu₃TaS₄"}, "standard_errors": {}, "definitions": {"valence_offset_eV": "The film's valence edge less the substrate's.", "conduction_offset_eV": "The film's conduction edge less the substrate's.", "work_of_separation_J_per_m2": "The energy to part the interface into two relaxed slabs, with the film still strained.", "shortest_distance_across_A": "The shortest distance between an atom of the substrate and one of the film.", "interface_dipole_eV": "How far joining raises the film's levels against the substrate's, from where a common vacuum level puts them."}, "search": ["the learned potential PET-MAD, with D3's dispersion, relaxed 32 placings, and has a work of separation of 0.76 J/m² for this one, against its own bare slabs", "La₂Zr₂O₇ ends, before relaxing and in one cell of its face, in O₂, LaZr at 0.3 Å, O₂ at 0.7 Å, La₂Zr₂O₆ at 2.2 Å (the cut goes through a plane of O₄, and leaves it partly filled, with O₂)", "Cu₃TaS₄ ends, before relaxing and in one cell of its face, in CuS, CuTaS₂ at 1.9 Å (the cut goes through a plane of Cu₂S₂, and leaves it partly filled, with CuS)"], "other_endings": [], "bonding": "shortest distance across 1.91 Å (Cu–O, the film's atom first); contacts within 1.17 times their covalent radii and 0.7 Å of both atoms' shortest: Cu–O 2.4 per nm² at 1.91–1.93 Å, S–Zr 1.2 per nm² at 2.77 Å, S–La 1.2 per nm² at 3.14 Å", "structure": {"cell_A": [[7.625, 0.0, 0.0], [0.0, 10.784, 0.0], [0.0, 0.0, 53.76]], "symbols": "O O La Zr O O La La Zr Zr O O O O O O O O O O La La Zr Zr O O O O La La Zr Zr O O O O O O O O O O La La Zr Zr O O O O La La Zr Zr O O O O O O O O O O La La Zr Zr O O O O La La Zr Zr O O O O O O O O O O La La Zr Zr O O O O La La Zr Zr O O O O O O O O La Zr O O Cu S Cu Ta S S S Cu Cu S Cu Ta S S S Cu Cu S Cu Ta S S S Cu Cu S Cu Ta S S S Cu Cu S Cu Ta S S S Cu Cu S Cu Ta S S S Cu Cu S Cu Ta S S S Cu Cu S Cu Ta S S S Cu Cu S Cu Ta S S S Cu Cu S Cu Ta S S S Cu", "substrate_atoms": 110, "positions_from_the_learned_potential_A": [[5.93, 8.13, 6.83], [1.7, 8.14, 6.83], [3.81, 9.62, 7.06], [7.62, 9.26, 7.15], [1.49, 0.01, 7.38], [6.13, 0.01, 7.38], [1.93, 6.74, 8.83], [5.7, 6.74, 8.83], [1.81, 1.2, 9.0], [5.82, 1.2, 9.0], [3.81, 8.34, 8.87], [0.0, 5.55, 8.98], [0.0, 2.13, 8.92], [3.81, 0.68, 8.7], [0.0, 8.57, 8.99], [3.81, 5.23, 8.91], [1.6, 10.75, 10.52], [2.25, 2.71, 10.37], [5.37, 2.71, 10.37], [6.03, 10.75, 10.52], [7.62, 4.05, 10.67], [3.81, 9.31, 10.91], [7.62, 9.36, 10.9], [3.81, 4.12, 10.68], [6.03, 8.11, 11.16], [5.38, 5.39, 11.19], [2.24, 5.39, 11.18], [1.6, 8.11, 11.16], [5.72, 1.35, 12.72], [1.91, 1.35, 12.72], [5.72, 6.74, 12.72], [1.91, 6.74, 12.72], [0.0, 2.7, 12.72], [3.81, 0.0, 12.72], [3.81, 7.63, 12.72], [0.0, 5.85, 12.72], [3.81, 3.16, 12.72], [0.0, 10.32, 12.72], [5.39, 5.39, 14.3], [6.05, 8.09, 14.3], [1.58, 8.09, 14.3], [2.23, 5.39, 14.3], [3.81, 9.44, 14.62], [0.0, 4.04, 14.62], [3.81, 4.04, 14.62], [0.0, 9.44, 14.62], [2.23, 2.7, 14.95], [1.58, 0.0, 14.95], [6.05, 0.0, 14.95], [5.39, 2.7, 14.95], [1.91, 6.74, 16.53], [5.72, 6.74, 16.53], [1.91, 1.35, 16.53], [5.72, 1.35, 16.53], [3.81, 8.09, 16.53], [0.0, 5.39, 16.53], [0.0, 2.23, 16.53], [3.81, 0.46, 16.53], [0.0, 8.55, 16.53], [3.81, 4.93, 16.53], [1.58, 0.0, 18.11], [2.23, 2.7, 18.11], [5.39, 2.7, 18.11], [6.05, 0.0, 18.11], [0.0, 4.04, 18.44], [3.81, 9.44, 18.44], [0.0, 9.44, 18.44], [3.81, 4.04, 18.44], [6.05, 8.09, 18.76], [5.39, 5.39, 18.76], [2.23, 5.39, 18.76], [1.58, 8.09, 18.76], [5.72, 1.35, 20.34], [1.91, 1.35, 20.34], [5.72, 6.74, 20.34], [1.91, 6.74, 20.34], [0.0, 2.7, 20.34], [3.81, 0.0, 20.34], [3.81, 7.63, 20.34], [0.0, 5.85, 20.34], [3.81, 3.16, 20.34], [0.0, 10.32, 20.34], [5.37, 5.41, 21.88], [6.04, 8.11, 21.93], [1.57, 8.15, 21.84], [2.26, 5.4, 21.89], [3.82, 9.28, 22.15], [0.0, 4.06, 22.36], [3.82, 4.12, 22.36], [7.6, 9.39, 22.22], [2.25, 2.72, 22.74], [1.59, 10.76, 22.67], [5.93, 0.01, 22.42], [5.41, 2.74, 22.57], [1.97, 6.71, 24.21], [5.72, 6.67, 24.27], [1.8, 1.27, 24.14], [5.75, 1.25, 23.98], [3.85, 8.3, 24.2], [0.04, 5.53, 24.04], [7.58, 2.16, 24.18], [3.8, 0.89, 24.58], [0.14, 8.49, 24.1], [3.84, 5.17, 24.15], [1.4, 0.15, 25.9], [6.2, 10.5, 25.14], [4.04, 9.54, 26.12], [7.62, 9.23, 25.94], [5.94, 8.1, 26.19], [1.82, 8.11, 26.25], [1.17, 1.19, 46.49], [6.99, 0.01, 46.93], [6.74, 4.12, 45.02], [6.66, 1.42, 45.1], [0.99, 2.75, 44.92], [4.84, 2.79, 45.05], [6.62, 0.13, 43.18], [4.74, 1.51, 43.13], [0.89, 1.4, 43.05], [2.85, 0.11, 43.04], [2.85, 4.12, 41.16], [2.85, 1.42, 41.15], [4.74, 2.75, 41.15], [0.97, 2.76, 41.16], [2.86, 0.11, 39.26], [0.95, 1.45, 39.21], [4.77, 1.45, 39.21], [6.68, 0.11, 39.16], [6.66, 4.12, 37.27], [6.67, 1.42, 37.26], [0.92, 2.75, 37.27], [4.78, 2.76, 37.27], [6.68, 0.11, 35.37], [4.77, 1.45, 35.32], [0.96, 1.45, 35.32], [2.86, 0.11, 35.28], [2.85, 4.12, 33.38], [2.85, 1.42, 33.38], [4.74, 2.75, 33.38], [0.97, 2.76, 33.38], [2.9, 0.1, 31.49], [1.0, 1.4, 31.4], [4.77, 1.53, 31.47], [6.65, 0.18, 31.52], [7.01, 4.05, 29.41], [6.62, 1.39, 29.55], [1.06, 2.43, 29.24], [4.95, 2.9, 29.62], [6.27, 10.68, 27.89], [0.8, 1.02, 27.5], [1.17, 6.58, 46.49], [6.99, 5.4, 46.93], [6.74, 9.51, 45.02], [6.66, 6.81, 45.1], [0.99, 8.14, 44.92], [4.84, 8.18, 45.05], [6.62, 5.52, 43.18], [4.74, 6.9, 43.13], [0.89, 6.79, 43.05], [2.85, 5.5, 43.04], [2.85, 9.52, 41.16], [2.85, 6.82, 41.15], [4.74, 8.14, 41.15], [0.97, 8.15, 41.16], [2.86, 5.5, 39.26], [0.95, 6.84, 39.21], [4.77, 6.84, 39.21], [6.68, 5.5, 39.16], [6.66, 9.52, 37.27], [6.67, 6.82, 37.26], [0.92, 8.14, 37.27], [4.78, 8.15, 37.27], [6.68, 5.5, 35.37], [4.77, 6.84, 35.32], [0.96, 6.84, 35.32], [2.86, 5.5, 35.28], [2.85, 9.52, 33.38], [2.85, 6.82, 33.38], [4.74, 8.14, 33.38], [0.97, 8.15, 33.38], [2.82, 5.48, 31.5], [0.89, 6.84, 31.46], [4.78, 6.76, 31.43], [6.71, 5.45, 31.29], [6.39, 9.43, 29.85], [6.66, 6.75, 29.39], [0.79, 8.25, 29.62], [4.69, 7.95, 29.45], [7.14, 5.4, 27.55], [0.99, 7.09, 27.63]], "relaxed_positions_A": [[5.93, 8.13, 6.83], [1.7, 8.14, 6.83], [3.81, 9.62, 7.06], [7.62, 9.26, 7.15], [1.49, 0.01, 7.38], [6.13, 0.01, 7.38], [1.93, 6.74, 8.83], [5.7, 6.74, 8.83], [1.81, 1.2, 9.0], [5.82, 1.2, 9.0], [3.81, 8.34, 8.87], [0.0, 5.55, 8.98], [0.0, 2.13, 8.92], [3.81, 0.68, 8.7], [0.0, 8.57, 8.99], [3.81, 5.23, 8.91], [1.6, 10.75, 10.52], [2.25, 2.71, 10.37], [5.37, 2.71, 10.37], [6.03, 10.75, 10.52], [7.62, 4.05, 10.67], [3.81, 9.31, 10.91], [7.62, 9.36, 10.9], [3.81, 4.12, 10.68], [6.03, 8.11, 11.16], [5.38, 5.39, 11.19], [2.24, 5.39, 11.18], [1.6, 8.11, 11.16], [5.72, 1.35, 12.72], [1.91, 1.35, 12.72], [5.72, 6.74, 12.72], [1.91, 6.74, 12.72], [0.0, 2.7, 12.72], [3.81, 0.0, 12.72], [3.81, 7.63, 12.72], [0.0, 5.85, 12.72], [3.81, 3.16, 12.72], [0.0, 10.32, 12.72], [5.39, 5.39, 14.3], [6.05, 8.09, 14.3], [1.58, 8.09, 14.3], [2.23, 5.39, 14.3], [3.81, 9.44, 14.62], [0.0, 4.04, 14.62], [3.81, 4.04, 14.62], [0.0, 9.44, 14.62], [2.23, 2.7, 14.95], [1.58, 0.0, 14.95], [6.05, 0.0, 14.95], [5.39, 2.7, 14.95], [1.91, 6.74, 16.53], [5.72, 6.74, 16.53], [1.91, 1.35, 16.53], [5.72, 1.35, 16.53], [3.81, 8.09, 16.53], [0.0, 5.39, 16.53], [0.0, 2.23, 16.53], [3.81, 0.46, 16.53], [0.0, 8.55, 16.53], [3.81, 4.93, 16.53], [1.58, 0.0, 18.11], [2.23, 2.7, 18.11], [5.39, 2.7, 18.11], [6.05, 0.0, 18.11], [0.0, 4.04, 18.44], [3.81, 9.44, 18.44], [0.0, 9.44, 18.44], [3.81, 4.04, 18.44], [6.05, 8.09, 18.76], [5.39, 5.39, 18.76], [2.23, 5.39, 18.76], [1.58, 8.09, 18.76], [5.72, 1.35, 20.34], [1.91, 1.35, 20.34], [5.72, 6.74, 20.34], [1.91, 6.74, 20.34], [0.0, 2.7, 20.34], [3.81, 0.0, 20.34], [3.81, 7.63, 20.34], [0.0, 5.85, 20.34], [3.81, 3.16, 20.34], [0.0, 10.32, 20.34], [5.38, 5.4, 21.89], [6.04, 8.1, 21.93], [1.58, 8.14, 21.86], [2.25, 5.4, 21.89], [3.82, 9.3, 22.16], [-0.01, 4.06, 22.36], [3.82, 4.11, 22.36], [7.61, 9.39, 22.21], [2.24, 2.71, 22.73], [1.6, 10.75, 22.67], [5.94, 0.0, 22.45], [5.41, 2.73, 22.57], [1.96, 6.7, 24.19], [5.72, 6.67, 24.26], [1.8, 1.27, 24.14], [5.75, 1.26, 23.99], [3.84, 8.3, 24.21], [0.03, 5.52, 24.06], [7.58, 2.16, 24.19], [3.79, 0.85, 24.57], [0.11, 8.5, 24.1], [3.83, 5.16, 24.15], [1.41, 0.15, 25.92], [6.19, 10.53, 25.2], [4.02, 9.55, 26.11], [7.61, 9.23, 25.93], [5.93, 8.11, 26.19], [1.8, 8.1, 26.27], [1.17, 1.17, 46.55], [6.99, -0.01, 46.99], [6.74, 4.09, 45.08], [6.66, 1.4, 45.16], [0.99, 2.72, 44.98], [4.84, 2.77, 45.11], [6.61, 0.1, 43.25], [4.74, 1.49, 43.19], [0.89, 1.37, 43.11], [2.85, 0.08, 43.1], [2.85, 4.1, 41.22], [2.85, 1.4, 41.21], [4.74, 2.73, 41.21], [0.97, 2.74, 41.22], [2.86, 0.08, 39.32], [0.95, 1.43, 39.27], [4.77, 1.42, 39.27], [6.68, 0.09, 39.22], [6.66, 4.1, 37.33], [6.67, 1.4, 37.33], [0.92, 2.73, 37.33], [4.78, 2.74, 37.33], [6.68, 0.08, 35.43], [4.76, 1.43, 35.38], [0.95, 1.42, 35.38], [2.86, 0.09, 35.34], [2.85, 4.1, 33.44], [2.85, 1.4, 33.44], [4.74, 2.73, 33.44], [0.97, 2.74, 33.44], [2.89, 0.08, 31.54], [0.99, 1.38, 31.45], [4.76, 1.52, 31.51], [6.65, 0.16, 31.59], [6.95, 4.04, 29.42], [6.61, 1.37, 29.61], [1.04, 2.42, 29.29], [4.9, 2.85, 29.62], [6.33, 10.64, 27.94], [0.77, 0.99, 27.54], [1.17, 6.56, 46.55], [6.99, 5.38, 46.99], [6.74, 9.49, 45.08], [6.66, 6.79, 45.16], [0.99, 8.11, 44.98], [4.84, 8.16, 45.11], [6.61, 5.5, 43.25], [4.74, 6.88, 43.19], [0.89, 6.77, 43.11], [2.85, 5.47, 43.1], [2.85, 9.49, 41.22], [2.85, 6.79, 41.21], [4.74, 8.12, 41.21], [0.97, 8.13, 41.22], [2.86, 5.48, 39.32], [0.95, 6.82, 39.27], [4.77, 6.81, 39.27], [6.68, 5.48, 39.22], [6.66, 9.49, 37.33], [6.67, 6.79, 37.33], [0.92, 8.12, 37.33], [4.78, 8.13, 37.33], [6.68, 5.48, 35.43], [4.76, 6.82, 35.38], [0.95, 6.81, 35.38], [2.86, 5.48, 35.34], [2.85, 9.49, 33.44], [2.85, 6.79, 33.44], [4.74, 8.12, 33.44], [0.97, 8.13, 33.44], [2.84, 5.45, 31.56], [0.9, 6.81, 31.51], [4.79, 6.72, 31.5], [6.72, 5.41, 31.36], [6.47, 9.42, 29.91], [6.67, 6.73, 29.46], [0.84, 8.21, 29.67], [4.72, 7.97, 29.57], [7.1, 5.42, 27.6], [1.0, 7.08, 27.67]], "largest_force_eV_per_A": 0.046}, "notes_on_the_results": {"warnings": ["La₂Zr₂O₇'s bare levels, and so the dipole, are those of its partly filled plane, and may be far from a real surface's. So may the line-up, where the crystals hardly bond.", "Cu₃TaS₄'s bare levels, and so the dipole, are those of its partly filled plane, and may be far from a real surface's. So may the line-up, where the crystals hardly bond.", "Alone, the slab of Cu₃TaS₄ has rearranged, moving an atom of Cu by 3.8 Å. Its bare levels are that slab's, and the work is measured against it.", "The joined cell is the search's own, and wasn't started again from the lower bare film, so it may not be the lowest. A lower one would have a higher work, and could have another line-up and dipole.", "The comparison with measurements had each search's own bare slabs and joined cell, so it doesn't test a work that is found this way."]}, "run_times": ["structure search with the learned potential PET-MAD and D3 (190 atoms): 469 s on 16 vCPUs (AMD EPYC).", "r²SCAN+rVV10 potentials and edges of a bulk crystal in our DFT code, 2 runs (8 to 22 atoms): 9 s each on 16 vCPUs (AMD EPYC).", "HSE06 band edges of a bulk crystal in our DFT code (22 atoms): 13 s on 60 vCPUs (AMD EPYC).", "HSE06 band edges of a bulk crystal in our DFT code (8 atoms): 15 s on 16 vCPUs (AMD EPYC).", "r²SCAN+rVV10 relaxation of a slab in our DFT code, 3 runs (80 to 190 atoms): 60 to 1,325 s each on 16 vCPUs (AMD EPYC, Intel Xeon).", "r²SCAN+rVV10 single point of a slab in our DFT code, 3 runs (80 to 190 atoms): 47 to 523 s each on 16 vCPUs (AMD EPYC, Intel Xeon).", "r²SCAN+rVV10 relaxation of the film that starts from the table's slab in our DFT code (80 atoms): 165 s on 16 vCPUs (Intel Xeon).", "r²SCAN+rVV10 single point of the film that starts from the table's slab in our DFT code (80 atoms): 89 s on 16 vCPUs (Intel Xeon).", "HSE06 band edges of La₂Zr₂O₇, at listed points and over the zone, in our DFT code (22 atoms): 28 s on 16 vCPUs (AMD EPYC).", "HSE06 band edges of Cu₃TaS₄, at listed points and over the zone, in our DFT code (8 atoms): 20 s on 16 vCPUs (AMD EPYC)."]}